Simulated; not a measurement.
{"film": "amorphous InGaZnO₄", "defect": "one added F", "series": "Added F atoms in amorphous InGaZnO₄, from site to site", "method": "Plane-wave PAW DFT in our DFT code, at the one k-point (¼, ¼, ¼) and at the film's own fixed lattice. r²SCAN found the structures, with the middle of a smooth cutoff at 330 eV in the searches and then at 540 eV. HSE06, DD-PBE0 and HISS are single points at those structures, at 510 eV. DD-PBE0 has 1/ε∞ = 0.276 of exact exchange, by the film's calculated ε∞, and HISS is a double range-separated hybrid. An even number of electrons was relaxed without spin, and then tested for a lower magnetic state in r²SCAN, but not in the hybrids. \"HSE06, relaxed\" is no single point, but has each structure converged again in HSE06. At each charge DFT relaxed starting structures about the site. Where a first round of those gave a form of the wanted sort, with an even number of electrons, a learned potential proposed more. The lowest form of that sort was taken, which needn't be the lowest in the cell. Where hops were searched, it then settled, step by step, into any lower minimum that it reaches with its charge kept, either over less than 0.2 eV or, if that minimum is no hop away, by a way no higher than its lowest hop. The film wasn't annealed about it. Only the ion F⁻ was searched, between the film's atoms or in the place of an O that it pushes out. The first starts lay within about 3.5 Å of the chosen O, and were followed wherever they relaxed to. A hop moves the defect by over 1.5 Å, or changes which anions are bonded to each other. It keeps its charge all the way, and in r²SCAN has a barrier back of at least 0.15 eV. Ways on which the charge leaves for a band weren't aimed at, and don't count. A move of under 2.5 Å counts only if the ion both loses a metal and gains one. Changing places with an O was hardly searched. A hop may only cross the void that it's in, and leaving that can take several times as much, so the lowest doesn't show how mobile it is. A hop's barrier is r²SCAN's highest saddle over the start, with no zero-point energy or correction for images. Where it has several, those within 0.1 eV of that one were tested too, and some lower ones, as where its prefactor is large. Its rate adds the waiting time over any of them that lengthens the wait by a quarter or more in some method. An untested one may still be the slowest. A rate is along that one way, and counts no time in any minimum but the start. A hop's end may fall further. A single hop may be undone, so these aren't the activation energies of diffusion. Climbing-image nudged elastic bands (NEBs) ran towards the likeliest neighbouring minima. A saddle was sought at each hump, and any that converged was relaxed down both sides, until saddles, or NEBs with no hump, joined the two ends, or a few rounds had run. The lowest hops found are given, with each sort of end in turn. Rates are from harmonic transition-state theory with quantum modes and no thermal expansion, times Skodje and Truhlar's tunnelling factor for a parabolic barrier. A prefactor is one saddle's rate divided by exp(−barrier/kT), so it includes the zero-point energy, which the barrier leaves out. Every method's rate has r²SCAN's prefactor, in which any other mode within 15 cm⁻¹ of zero counts as 15. The modes are the whole cell's, at the lower cutoff. Structures and charges are r²SCAN's. A way that was still unjoined after a few rounds of NEBs was dropped, unless those put it under every joined hop, in which case more were run. In, Ga and Zn count as bonded to O, F or N within 2.65, 2.35 and 2.5 Å, and to Cl within 0.35 more. Two anions are bonded within 2.1 Å, or 2.3 with Cl. A metal's count of O leaves out an added O₂. Its bond to O is broken or made if it passes that length by 0.15 Å on both sides.", "film's_making": "The film is modelled by 8 cubic, periodic and stoichiometric cells of 168 atoms, with no surface and no hydrogen of their own. A learned potential cooled each from a melt, at 10 K/ps from 1,900 to 700 K, at no pressure. r²SCAN relaxed the cells to zero pressure, though a cube keeps a shear stress of about 1 GPa, and aged them: it put a vacancy (neutral, and +2) or a proton at each O, or a hydride beside each metal atom, relaxed, undid that and relaxed again, and kept any form that was over 0.04 eV lower with no O–O or metal–metal bond. A wider search can still find lower ones. A sputtered or ALD film isn't made so, and its structure may differ.", "known_errors": "At 14 sites of seven such defects in two compositions, r²SCAN's search was repeated with about twice the starts and paths. Two, of F and Cl in an O's place, found lower starts and hadn't ended. Of the others' 14 lowest barriers, eight stayed within 0.05 eV, and six fell, by 3 to 23%, so a lower hop is often missed. Converged again in cells four times as large, in r²SCAN at the lower cutoff, 13 barriers moved by 0.06 eV (root mean square; 4% of their mean), and one of them by about 20%. Another, which moves 26 atoms, didn't converge there. At the same structures, 94 r²SCAN barriers, none of them O₂'s, differed in VASP by 0.05 eV (root mean square; 4% of their mean), and the oxide ion's by 9%. Against the RPA at the same structures, 131 barriers of F, Cl, N₂ and the oxide ion differed by 8% in r²SCAN, 4% in HSE06, 5% in DD-PBE0 and 14% in HISS (root mean squares, over their mean of 1.3 eV). These defects' prefactors weren't tested, and nor was the harmonic approximation.", "lab_check": "We know of no measured barrier or rate that is surely this defect's, so these values are unchecked.", "cell": {"atoms": "In24 Ga24 Zn24 O96", "side_Å": 12.93, "film's_density_g/cm³": 5.84}, "site": "cell 1, site 97, an O that was chosen at random, apart from its cell's others", "charges": [{"charge": "−1", "start": {"it_is": "a fluoride ion", "its_anions": [{"atom": "F", "its_metals_(and_how_many_O_each_has)": "Zn at 1.98 Å (4 O), In at 2.23 Å (4 O), Zn at 2.36 Å (4 O), Zn at 2.39 Å (4 O)", "Bader_charge_e": -0.8}]}, "search": "21 relaxations at neighbouring places, 25 NEBs and 25 saddles, some of which may be the same", "hops": [{"hop": "F moves to another place", "found_by": "the search from cell 1, site 98, which reached this same start", "its_move_Å": 3.05, "its_metals": {"kept": "none", "lost": "InZn3", "gained": "Ga2"}, "saddles_on_the_way": 4, "film's_change": {"furthest_move": "F by 3.05 Å", "move_over_0.5_Å": "1 F, 6 O, 2 Ga, 1 Zn and 1 In", "bonds_broken": "1 In–O, 3 Ga–O and 2 Zn–O", "bonds_made": "3 In–O, 2 Ga–O and 2 Zn–O"}, "saddle": {"its_unstable_mode_moves_most": "F", "its_anions": [{"atom": "F", "its_metals_(and_how_many_O_each_has)": "Ga at 2.01 Å (4 O), Zn at 2.10 Å (3 O)", "Bader_charge_e": -0.81}], "atoms_within_3.5_Å_of_the_moving_F_xyz": "F 0.00 0.00 0.00; Ga -1.69 0.42 0.99; Zn 1.80 0.62 0.87; O -2.03 0.97 -0.81; O 1.49 -1.18 1.61; Ga -1.42 -0.25 -2.16; O 2.41 1.03 -0.91; O -2.13 -1.30 1.32; Ga 1.47 -2.43 0.30; O -0.94 1.17 2.53; Zn -1.76 -2.62 0.03; O 0.05 -0.99 -3.06; O 0.05 -3.37 -0.45; O -2.01 -2.09 -1.85; O -0.06 1.78 -2.95; Zn -1.39 2.81 -1.44; O 2.67 -1.98 -0.99", "imaginary_wavenumber_cm⁻¹": 61}, "end": {"it_is": "a fluoride ion", "its_anions": [{"atom": "F", "its_metals_(and_how_many_O_each_has)": "Ga at 1.99 Å (4 O), Ga at 2.04 Å (4 O)", "Bader_charge_e": -0.81}]}, "end_over_the_start_eV": {"r²SCAN": 0.83, "HSE06": 1.04, "DD-PBE0": 1.08, "HISS": 1.31, "HSE06, relaxed": 1.03}, "barrier_eV": {"r²SCAN": 1.3, "HSE06": 1.56, "DD-PBE0": 1.62, "HISS": 1.91, "HSE06, relaxed": 1.56}, "barrier's_range_across_methods": {"eV": 0.61, "percent_of_their_mean": 39}, "zero-point_change_eV": -0.09, "rates": {"100 °C": {"prefactor_THz": 81.0, "log10_of_the_rate_per_second": {"r²SCAN": -3.6, "HSE06": -7.2, "DD-PBE0": -8.0, "HISS": -11.9, "HSE06, relaxed": -7.2}, "range_in_decades": 8.3}, "250 °C": {"prefactor_THz": 53.0, "log10_of_the_rate_per_second": {"r²SCAN": 1.2, "HSE06": -1.3, "DD-PBE0": -1.9, "HISS": -4.7, "HSE06, relaxed": -1.3}, "range_in_decades": 5.9}, "400 °C": {"prefactor_THz": 44.0, "log10_of_the_rate_per_second": {"r²SCAN": 3.9, "HSE06": 2.0, "DD-PBE0": 1.5, "HISS": -0.7, "HSE06, relaxed": 1.9}, "range_in_decades": 4.6}}}, {"hop": "F moves to another place", "found_by": "the search from cell 1, site 94, which reached this same start", "its_move_Å": 3.39, "its_metals": {"kept": "Zn", "lost": "InZn2", "gained": "InZn2"}, "saddles_on_the_way": 1, "film's_change": {"furthest_move": "F by 3.39 Å", "move_over_0.5_Å": "1 F, 1 Ga and 7 O", "bonds_broken": "1 Ga–O and 3 Zn–O", "bonds_made": "1 In–O, 2 Ga–O and 2 Zn–O"}, "saddle": {"its_unstable_mode_moves_most": "F", "its_anions": [{"atom": "F", "its_metals_(and_how_many_O_each_has)": "Zn at 1.97 Å (3 O), In at 2.20 Å (5 O), Ga at 2.23 Å (4 O)", "Bader_charge_e": -0.8}], "atoms_within_3.5_Å_of_the_moving_F_xyz": "F 0.00 0.00 0.00; Zn -0.70 0.81 1.66; In 1.93 1.05 -0.10; Ga -1.18 -1.89 -0.12; O -1.53 -1.01 1.54; O 1.43 0.52 -2.03; O -0.05 2.62 -0.19; O 0.23 -2.54 -1.16; O 2.78 -0.54 0.93; In 0.00 2.07 -2.35; In 0.69 -1.28 -2.82; O -2.73 -1.47 -1.04; O -1.05 0.28 -3.21; O -2.20 2.01 1.72", "imaginary_wavenumber_cm⁻¹": 41}, "end": {"it_is": "a fluoride ion", "its_anions": [{"atom": "F", "its_metals_(and_how_many_O_each_has)": "Zn at 2.07 Å (4 O), Zn at 2.10 Å (4 O), In at 2.21 Å (6 O), Zn at 2.46 Å (4 O)", "Bader_charge_e": -0.81}]}, "end_over_the_start_eV": {"r²SCAN": 0.54, "HSE06": 0.64, "DD-PBE0": 0.67, "HISS": 0.83, "HSE06, relaxed": 0.64}, "barrier_eV": {"r²SCAN": 1.4, "HSE06": 1.55, "DD-PBE0": 1.6, "HISS": 1.83, "HSE06, relaxed": 1.54}, "barrier's_range_across_methods": {"eV": 0.43, "percent_of_their_mean": 27}, "zero-point_change_eV": -0.04, "rates": {"100 °C": {"prefactor_THz": 6.0, "log10_of_the_rate_per_second": {"r²SCAN": -6.2, "HSE06": -8.2, "DD-PBE0": -8.9, "HISS": -11.9, "HSE06, relaxed": -8.0}, "range_in_decades": 5.7}, "250 °C": {"prefactor_THz": 4.8, "log10_of_the_rate_per_second": {"r²SCAN": -0.8, "HSE06": -2.3, "DD-PBE0": -2.8, "HISS": -4.9, "HSE06, relaxed": -2.1}, "range_in_decades": 4.1}, "400 °C": {"prefactor_THz": 4.3, "log10_of_the_rate_per_second": {"r²SCAN": 2.1, "HSE06": 1.0, "DD-PBE0": 0.6, "HISS": -1.1, "HSE06, relaxed": 1.1}, "range_in_decades": 3.2}}}, {"hop": "F moves to another place", "its_move_Å": 3.84, "its_metals": {"kept": "In", "lost": "Zn3", "gained": "In2"}, "saddles_on_the_way": 1, "film's_change": {"furthest_move": "F by 3.84 Å", "move_over_0.5_Å": "1 F and 2 O", "bonds_broken": "1 In–O and 1 Zn–O", "bonds_made": "1 In–O"}, "saddle": {"its_unstable_mode_moves_most": "O", "its_anions": [{"atom": "F", "its_metals_(and_how_many_O_each_has)": "Ga at 2.14 Å (4 O), Ga at 2.19 Å (5 O), In at 2.21 Å (4 O), In at 2.37 Å (5 O)", "Bader_charge_e": -0.83}], "moving_O's_metals": "Zn at 1.88 Å (5 O), In at 2.02 Å (4 O)", "atoms_within_3.5_Å_of_the_moving_O_xyz": "O 0.00 0.00 0.00; Zn 1.88 -0.03 0.09; In -0.68 -0.32 1.87; F -1.16 1.80 1.51; In -0.47 2.55 -0.63; O 1.47 2.02 -1.17; O -0.87 -1.94 -1.88; In 1.04 -2.44 -1.29; O -1.90 1.29 -1.86; O -2.64 -0.76 1.11; O 2.06 -2.02 0.75; O 2.33 -0.83 -1.82; Zn -1.27 -0.38 -2.92; In -3.17 0.93 -0.14; O 2.98 1.24 0.92; In 1.70 0.94 -2.90", "imaginary_wavenumber_cm⁻¹": 124}, "end": {"it_is": "a fluoride ion", "its_anions": [{"atom": "F", "its_metals_(and_how_many_O_each_has)": "In at 2.14 Å (5 O), In at 2.16 Å (4 O), In at 2.29 Å (5 O)", "Bader_charge_e": -0.81}]}, "end_over_the_start_eV": {"r²SCAN": 0.84, "HSE06": 0.86, "DD-PBE0": 0.86, "HISS": 0.81, "HSE06, relaxed": 0.87}, "barrier_eV": {"r²SCAN": 1.44, "HSE06": 1.5, "DD-PBE0": 1.51, "HISS": 1.59, "HSE06, relaxed": 1.51}, "barrier's_range_across_methods": {"eV": 0.14, "percent_of_their_mean": 9}, "zero-point_change_eV": 0.01, "rates": {"100 °C": {"prefactor_THz": 1.7, "log10_of_the_rate_per_second": {"r²SCAN": -7.3, "HSE06": -8.0, "DD-PBE0": -8.2, "HISS": -9.2, "HSE06, relaxed": -8.1}, "range_in_decades": 1.9}, "250 °C": {"prefactor_THz": 1.7, "log10_of_the_rate_per_second": {"r²SCAN": -1.7, "HSE06": -2.2, "DD-PBE0": -2.3, "HISS": -3.0, "HSE06, relaxed": -2.3}, "range_in_decades": 1.4}, "400 °C": {"prefactor_THz": 1.7, "log10_of_the_rate_per_second": {"r²SCAN": 1.4, "HSE06": 1.0, "DD-PBE0": 0.9, "HISS": 0.4, "HSE06, relaxed": 0.9}, "range_in_decades": 1.1}}}, {"hop": "F moves to another place", "its_move_Å": 3.59, "its_metals": {"kept": "none", "lost": "InZn3", "gained": "GaZn"}, "saddles_on_the_way": 2, "film's_change": {"furthest_move": "F by 3.59 Å", "move_over_0.5_Å": "1 F, 4 O, 2 Zn and 1 Ga", "bonds_broken": "1 Ga–O and 3 Zn–O", "bonds_made": "1 In–O, 1 Ga–O and 2 Zn–O"}, "saddle": {"its_unstable_mode_moves_most": "F", "its_anions": [{"atom": "F", "its_metals_(and_how_many_O_each_has)": "Ga at 2.14 Å (4 O), In at 2.18 Å (4 O), Zn at 2.37 Å (4 O)", "Bader_charge_e": -0.81}], "atoms_within_3.5_Å_of_the_moving_F_xyz": "F 0.00 0.00 0.00; Ga -1.83 -0.23 -1.08; In 1.05 1.67 -0.92; Zn 1.53 -0.06 1.81; O -0.78 1.16 -2.01; O -2.37 0.47 0.60; O 2.44 0.56 0.19; O -0.08 -1.28 2.19; O -0.99 -1.62 -2.04; Ga -1.79 -0.49 2.16; Zn -1.77 2.34 0.67; In 2.71 -1.11 -0.96; O 1.77 -2.59 0.20; Ga 0.44 -2.86 1.42", "imaginary_wavenumber_cm⁻¹": 91}, "end": {"it_is": "a fluoride ion", "its_anions": [{"atom": "F", "its_metals_(and_how_many_O_each_has)": "Ga at 1.90 Å (4 O), Zn at 2.21 Å (4 O)", "Bader_charge_e": -0.82}]}, "end_over_the_start_eV": {"r²SCAN": 0.96, "HSE06": 1.11, "DD-PBE0": 1.15, "HISS": 1.33, "HSE06, relaxed": 1.11}, "barrier_eV": {"r²SCAN": 1.52, "HSE06": 1.7, "DD-PBE0": 1.76, "HISS": 2.02, "HSE06, relaxed": 1.7}, "barrier's_range_across_methods": {"eV": 0.5, "percent_of_their_mean": 29}, "zero-point_change_eV": -0.07, "rates": {"100 °C": {"prefactor_THz": 10.0, "log10_of_the_rate_per_second": {"r²SCAN": -7.5, "HSE06": -9.9, "DD-PBE0": -10.7, "HISS": -14.3, "HSE06, relaxed": -9.9}, "range_in_decades": 6.8}, "250 °C": {"prefactor_THz": 7.2, "log10_of_the_rate_per_second": {"r²SCAN": -1.8, "HSE06": -3.5, "DD-PBE0": -4.1, "HISS": -6.6, "HSE06, relaxed": -3.5}, "range_in_decades": 4.8}, "400 °C": {"prefactor_THz": 6.2, "log10_of_the_rate_per_second": {"r²SCAN": 1.4, "HSE06": 0.1, "DD-PBE0": -0.4, "HISS": -2.3, "HSE06, relaxed": 0.1}, "range_in_decades": 3.8}}}], "barriers_of_the_other_hops_that_were_found,_in_r²SCAN_at_the_lower_cutoff_eV": [1.56, 1.82, 1.84, 2.12, 2.25]}], "note_on_the_runs": "A run of rough relaxations has up to four, with the time of all and the steps of the longest.", "run_times": ["rough r²SCAN relaxations of a search, in our DFT code, 19 runs (169 atoms): 156 to 2,026 s each on 4 vCPUs (AMD EPYC, Intel Xeon).", "rough r²SCAN bands, with their saddles and descents, in our DFT code, 73 runs (169 atoms): 210 to 13,123 s each on 4 vCPUs (AMD EPYC, Intel Xeon).", "r²SCAN saddle search and single point, in our DFT code, 6 runs (169 atoms): 260 to 1,032 s each on 8 vCPUs (Intel Xeon).", "single points in HSE06, DD-PBE0, HISS, with the search for lower states, in our DFT code, 12 runs (169 atoms): 39 to 59 s each on one H100.", "HSE06 saddle search and single point, in our DFT code, 6 runs (169 atoms): 31 to 48 s each on one H100.", "r²SCAN relaxation and single point, in our DFT code, 6 runs (169 atoms): 204 to 602 s each on 8 vCPUs (AMD EPYC, Intel Xeon).", "HSE06 relaxation and single point, in our DFT code, 6 runs (169 atoms): 22 to 35 s each on one H100.", "the whole cell's rough r²SCAN force constants, by finite differences, in our DFT code, 10 runs (169 atoms): 205 to 236 s each on one H100.", "single points in r²SCAN, HSE06, DD-PBE0, HISS, with the search for lower states, in our DFT code, 2 runs (169 atoms): 58 to 60 s each on one H100.", "rough r²SCAN relaxations of a search, in our DFT code, 5 runs (169 atoms): 280 to 680 s each on 8 vCPUs (AMD EPYC, Intel Xeon).", "rough r²SCAN bands, with their saddles and descents, in our DFT code, 12 runs (169 atoms): 224 to 4,245 s each on 8 vCPUs (AMD EPYC, Intel Xeon)."]}